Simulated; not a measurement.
{"formula": "Nb3CoAl2C", "space_group": "Fd-3m", "property": "orbital make-up of the electronic states", "method": {"name": "r²SCAN, with Löwdin's projections of the states", "program": "our DFT code", "known_error": "In our tests on 61 crystals, our DFT code and VASP agreed within 0.05 eV on a centre and 1 point on a share nine times in ten, but another choice of orbitals often changes a share by 10 to 60% of itself, and typically moves a centre by 0.1 eV, or by 0.3 for an early metal's d and 0.7 for a metal's p."}, "notes": ["Our DFT code projects the states on free atoms' orbitals, made orthogonal by Löwdin's method, and our own script averages over energy, so counts and shares are approximate.", "A shell's centre is the mean energy of the middle 80% of its filled states, over all its element's atoms, and its marks are the means around their 10% and 90% points. Its count includes its share of the bonds, so a formally empty shell has one too.", "Energies are from the Fermi level, and states are counted down to −12 eV, or −17 for Nb 4d, Al 3p and C 2p. A shell may have gaps between its marks, so its centre is a mean and needn't be a level. Weight in a distant band can pull a mark far out, and the centre too.", "Densities of states are of both spins, and are converged to about 5%, except beside narrow peaks and in dips. Those at the Fermi level are averaged over about 0.1 eV, so beside a steep edge they take in its tail.", "The rest of the states lies in shells that aren't named, such as most elements' outer s, or in no orbital, as between the atoms. Most metals' empty p shells aren't projected on, so their neighbours' counts and shares take in part of that weight."], "caution": "The crystal's structure or ground state is in some doubt; see the notes after the results.", "structure": {"origin_choice": 2, "cell": {"a": 11.595}, "sites": [["Nb", "48f", 0.4354, 0.125, 0.125], ["Co", "16c", 0, 0, 0], ["Al", "32e", 0.2065, 0.2065, 0.2065], ["C", "16d", 0.5, 0.5, 0.5]], "relaxed_in": "r²SCAN", "starting_structure": "a guess, made by putting other elements into another crystal's structure, and relaxing or resizing it with learned potentials"}, "values": {"filled_shells": {"Nb 4d": {"electrons_per_atom": 4.1, "centre_eV": -2.79, "lower_mark_eV": -6.4, "upper_mark_eV": -0.8}, "Co 3d": {"electrons_per_atom": 7.9, "centre_eV": -1.78, "lower_mark_eV": -3.1, "upper_mark_eV": -0.7}, "Al 3p": {"electrons_per_atom": 2.4, "centre_eV": -3.26, "lower_mark_eV": -6.9, "upper_mark_eV": -0.9}, "C 2p": {"electrons_per_atom": 3.2, "centre_eV": -4.36, "lower_mark_eV": -5.9, "upper_mark_eV": -2.6}}, "states_at_the_fermi_level_per_eV_per_atom": 0.5, "mean_states_per_eV_per_atom_in_ranges_from_the_fermi_level": {"−1.5 to 0 eV": 0.72, "−0.3 to 0 eV": 0.41, "0 to 0.3 eV": 0.56, "0 to 1.5 eV": 0.61}, "shares_at_the_fermi_level_percent": {"Nb 4d": 51, "Co 3d": 34, "Al 3p": 7, "C 2p": 3, "the rest": 5}, "states_at_the_fermi_level_per_eV_per_atom_of_its_element": {"Nb 4d": 0.59, "Co 3d": 1.17, "Al 3p": 0.12, "C 2p": 0.1}}, "ground_state": {"method": "r²SCAN", "program": "our DFT code", "energy_above_hull_meV_per_atom": 0, "magnetic_order": "ferromagnetic", "kind_of_order_is_decided_in_this_method": false}, "notes_on_the_results": {"notes": ["Within 1.5 eV of the Fermi level the density of states, per eV and atom and averaged over about 0.1 eV, is highest (1.40) at the lower end of that range. Within 1.5 eV of the Fermi level it is lowest (0.36) at −0.25 eV.", "The remaining notes are on the crystal's structure and ground state.", "The magnetic order is undecided, since the lowest states are too close to rank with confidence. DFT often gives a metal weak moments that the real one lacks, so this one's may not be real."]}, "run_times": {"this_property": ["Our DFT code, r²SCAN single point with density of states (28 atoms, 6×6×6 k-mesh, 10×10×10 k-mesh for the density of states, spin-polarised): 2.0 min on 16 vCPUs (Intel Xeon)."]}}